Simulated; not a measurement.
{"title": "N (adatom) + Sb (top layer) → N (top layer) + Sb (adatom), on Si(001)-2×1, with its top layer of Sb", "sort": "incorporation of an adatom", "process": "epitaxy on Si from the vapour, or its doping, pretreatment or contamination", "equation": "N (adatom) + Sb (top layer) → N (top layer) + Sb (adatom)", "surface": "Si(001)-2×1, with its top layer of Sb: rows of dimers, eight to a cell. It is clean.", "series": [{"series": "incorporation of an adatom, as the dopant changes (crystal: Si; face: (001)-2×1; cover: none; top layers: with its top layer of Sb)", "what_changes": "the dopant", "here": "N"}, {"series": "incorporation of an adatom, as the top layers change (dopant: N; crystal: Si; face: (001)-2×1; cover: none)", "what_changes": "the top layers", "here": "with its top layer of Sb"}], "method": {"slab": "The slab has 7 atomic layers, and was built at the bulk's r²SCAN+rVV10 lattice constants. Its lowest two layers are held, as is the underside's ending of H. The top's reconstruction and cover were chosen, and weren't tested against others. For this record DFT relaxed all but the 64 held atoms of the slab's 145 (Si₉₆Sb₁₆NH₃₂), in a periodic cell of 15.37 by 15.37 Å at 90° (2.36 nm²) that is 25 Å high.", "dft": "Plane-wave PAW DFT in our DFT code, with a cutoff of 510 eV (around which the plane waves fade out), the single k-point (0.25, 0.25), Gaussian smearing of 0.02 eV and a dipole correction. Structures were converged on r²SCAN+rVV10's own forces, to 0.03 eV/Å unless a doubt says otherwise, by our optimiser, in which a learned potential only chooses the next point. Each energy is then a single point with a search for lower electronic states, magnetic ones included. The values in HSE06-D3(BJ), rev-vdW-DF2 and RPBE are such single points on r²SCAN+rVV10's structures, and not those methods' own minima or saddles. RPBE has no dispersion term, so can put a state that dispersion binds, as it does a large adsorbed molecule, far too high. The values on a finer k-mesh are single points on the same structures. VASP 6.6.1 repeated r²SCAN+rVV10's single points, with its own PAW datasets and a cutoff of 600 eV.", "search": "Where a state's sites or forms were searched, that was done with the potential PET-MAD (PET-MAD-S 1.6, learned from r²SCAN without spin), with D3(BJ) added. DFT relaxed the lowest few, and its lowest is given, passing over any that were seen to have split or swapped atoms. A lower form may exist. Further starts, with the atom inside an opened dimer, were built by rule.", "warnings": "The optimiser's points go through the program's interface for dynamics, which can warn of a trajectory's energy whenever the search jumps to an unrelated structure. A real change of electronic state at a given structure shows against its single point, and is then listed as a doubt."}, "known_errors": ["This sort of energy hasn't been checked against measurements.", "On our structures, mostly of non-metals, VASP's single points repeated 133 of r²SCAN+rVV10's barriers to 0.008 eV on average (1% of their mean size), and 159 reaction energies to 0.012 eV (1%). A finer k-mesh moved such values by under 0.01 eV on average (under 1%), and by 0.17 eV at most.", "Energies are electronic ones, extrapolated to no smearing, with no zero-point, thermal or entropy terms and no spin–orbit coupling. They hold for this slab and coverage, and the slab's size wasn't varied for this case."], "doubts": ["Some of these results are doubtful; see the notes after them."], "values": [{"quantity": "incorporation energy", "definition": "The change in energy as an adatom of N and one Sb atom of the top layer swap roles, which is negative where that is favoured. Each adatom is in the lowest place that was found near the site, other than those in which it enters the lattice, which can be lower, and apart from any that only this narrow cell allows. No path between the two was calculated.", "eV": {"r²SCAN+rVV10": -2.23, "HSE06-D3(BJ)": -2.2, "rev-vdW-DF2": -2.2, "RPBE": -2.17, "r²SCAN+rVV10 on a finer k-mesh": -2.24, "r²SCAN+rVV10 in VASP": -2.24}, "agreement": "The slab's 3 methods with dispersion agree on the sign, and span 0.03 eV, or 1% of r²SCAN+rVV10's value. RPBE, without dispersion, has the same sign as r²SCAN+rVV10."}], "states": {"about": "All of these are r²SCAN+rVV10's, unless a key names another method. An atom's number is its place in the cell, and a bonded neighbour is any atom within about 1.3 times the sum of the covalent radii, which at a saddle can be a mere contact. Bader's charges are left out where their basins were doubtful, and on a slab with covalent bonds between like atoms, where their signs can mislead. Löwdin's are on another scale, and are too positive by the electrons that their orbitals miss, as their mean shows. Atoms' moments are Hirshfeld's. A slab's gap and edges are those of the whole thin slab at its k-points, surface states and underside included, so they aren't the material's own. Those points omit Γ, so they can overstate even the slab's gap, and serve only to compare states. The dipole is the whole cell's, and is positive where its positive end is on top.", "each": [{"state": "N as an adatom", "formula": "Si₉₆Sb₁₆NH₃₂", "forms_relaxed_by_dft": 3, "bonded_neighbours_Å": {"N145": "Sb8 2.02, Sb7 2.03", "Sb11": "Si23 2.58, Si27 2.58, Sb12 2.92"}, "loewdin_charges_e": {"N145": -0.75, "Sb11": 0.12, "mean of all atoms": 0.04}, "moments_muB": {"cell": 1.0, "N145": 0.61}, "gap_eV": {"r²SCAN+rVV10": 1.15, "HSE06-D3(BJ)": 1.71}, "band_edges_from_the_vacuum_eV": {"r²SCAN+rVV10": {"highest_filled": -5.45, "lowest_empty": -4.3}, "HSE06-D3(BJ)": {"highest_filled": -5.69, "lowest_empty": -3.98}}, "dipole_e_Å": -0.22, "positions_Å": "Sb7 7.71 3.86 15.46; Sb8 11.51 3.86 15.46; Sb11 8.15 7.68 15.44; Sb12 11.07 7.68 15.44; Si23 7.72 5.79 13.74; Si27 7.79 9.60 13.75; N145 9.61 4.47 15.83"}, {"state": "N in the top layer, and the Sb atom that it displaced as an adatom nearby", "formula": "Si₉₆Sb₁₆NH₃₂", "forms_relaxed_by_dft": 7, "bonded_neighbours_Å": {"Sb145": "N11 2.09, Sb12 2.88", "N11": "Si27 1.77, Si23 1.77, Sb145 2.09"}, "loewdin_charges_e": {"Sb145": 0.45, "N11": -0.91, "mean of all atoms": 0.04}, "moments_muB": {"cell": 1.0, "Sb145": 0.65}, "gap_eV": {"r²SCAN+rVV10": 0.91, "HSE06-D3(BJ)": 1.27}, "band_edges_from_the_vacuum_eV": {"r²SCAN+rVV10": {"highest_filled": -5.39, "lowest_empty": -4.48}, "HSE06-D3(BJ)": {"highest_filled": -5.59, "lowest_empty": -4.33}}, "dipole_e_Å": -0.08, "positions_Å": "N11 7.85 7.69 14.47; Sb12 11.68 7.69 15.43; Si23 7.77 6.09 13.71; Si27 7.77 9.28 13.71; Sb145 8.92 7.69 16.26"}]}, "notes_on_the_results": {"doubts": ["The slab is bonded otherwise in the state “N in the top layer, and the Sb atom that it displaced as an adatom nearby” than in “N as an adatom” (Sb7–Sb8 formed), so the energy between them includes that rebuilding."]}, "run_times": ["relaxations with the learned potential PET-MAD and D3(BJ), 2 runs (145 atoms): 349 to 759 s each on 8 vCPUs (AMD EPYC, Intel Xeon).", "r²SCAN+rVV10 relaxation in our DFT code, with the learned potential PET-MAD choosing the steps, 10 runs (145 atoms): 488 to 926 s each on 16 vCPUs (AMD EPYC, Intel Xeon).", "r²SCAN+rVV10 single point in our DFT code, with a search for lower electronic states, 10 runs (145 atoms): 143 to 561 s each on 16 vCPUs (AMD EPYC, Intel Xeon).", "rev-vdW-DF2 single point in our DFT code, with a search for lower electronic states, 2 runs (145 atoms): 120 to 179 s each on 16 vCPUs (AMD EPYC, Intel Xeon).", "RPBE single point in our DFT code, with a search for lower electronic states, 2 runs (145 atoms): 202 to 507 s each on 16 vCPUs (AMD EPYC, Intel Xeon).", "HSE06-D3(BJ) single point in our DFT code, with a search for lower electronic states, 2 runs (145 atoms): 519 to 1,231 s each on 16 vCPUs (AMD EPYC, Intel Xeon 6975P-C).", "r²SCAN+rVV10 single point in our DFT code, with a search for lower electronic states, 2 runs (145 atoms): 290 to 1,554 s each on 60 vCPUs (AMD EPYC, Intel Xeon)."]}